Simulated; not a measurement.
{"formula": "K3PtIn3O8", "space_group": "R-3m", "property": "Bader charges", "method": {"name": "r²SCAN, with Bader's analysis of the density", "program": "our DFT code", "known_error": "In our tests on over 100 crystals, our DFT code's and VASP's mean charges of an element differed by 0.01 e in the median, and by about 0.3 e at most, in perchlorates, where our DFT code's match a calculation with all the electrons."}, "notes": ["Sites are numbered by element in the order of the structure's list, and are given only where an element's atoms differ by 0.05 e or more.", "A Bader charge is not an oxidation state: in a salt it's usually smaller, and in an alloy it also counts how the atoms share the space.", "Our own script averages the atoms' charges, and gives any maximum of the density on a bond between two like atoms of a non-metal or metalloid to those atoms.", "The values leave out spin–orbit coupling.", "The remaining notes are on the crystal's structure and ground state.", "The gap of an oxide of Zn, Cd, In or tetravalent Sn in r²SCAN is often half the real one.", "With spin–orbit coupling a gap in r²SCAN is usually too narrow, so it needn't be nearer the real one than the gap without."], "values": {"mean_charges_e": {"K": 0.84, "Pt": 1.51, "In": 1.88, "O": -1.21}, "charges_of_unlike_sites_e": {"O1": -1.34, "O2": -1.17}, "mean_basin_volumes_Å3": {"K": 18.2, "Pt": 13.2, "In": 12.4, "O": 14.3}}, "structure": {"cell": {"a": 6.51, "c": 18.417}, "sites": [["K", "9d", 0.5, 0, 0.5], ["Pt", "3a", 0, 0, 0], ["In", "9e", 0.5, 0, 0], ["O", "6c", 0, 0, 0.2722], ["O", "18h", 0.1561, 0.8439, 0.0575]], "relaxed_in": "r²SCAN", "starting_structure": "a guess, made by putting other elements into another crystal's structure, and relaxing or resizing it with learned potentials"}, "ground_state": {"method": "r²SCAN", "program": "our DFT code", "energy_above_hull_meV_per_atom": 0, "magnetic_order": "none"}, "notes_on_the_results": {"notes": ["The basins leave out 3% of the cell, where the density is under 0.001 electrons per bohr³."]}, "run_times": {"this_property": ["Our DFT code, r²SCAN single point with Bader charges (15 atoms, 200 k-points): 21 s on 4 vCPUs (Intel Xeon)."]}}